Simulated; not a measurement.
{"formula": "Fe9Ge", "space_group": "C2/m", "property": "plasma frequency and Fermi velocity", "method": {"name": "r²SCAN", "program": "The DFT code and BoltzTraP2 26.3.1", "known_error": "In our tests on 28 metals, its plasma frequencies missed the measured ones by 13% in the median and were mostly too high, most of all in the magnets Fe and FeSn, at 1.7 and 2.6 times the measured."}, "notes": ["BoltzTraP2 interpolated the bands from 4172 irreducible k-points. The sums over the Fermi surface are at 300 K, without spin–orbit coupling. The plasma frequency is Drude's, unscreened. All electrons are taken to have one mean free path λ, which isn't calculated. Correlations that make electrons heavier are left out.", "These are the figures of the magnetic order that is given, and can change much with that order.", "The remaining notes are on the crystal's structure and ground state.", "r²SCAN can give a metal moments that are too large, or that the real one lacks, and can choose the wrong order."], "structure": {"cell": {"a": 12.191, "b": 4.045, "c": 4.975, "beta": 105.83}, "sites": [["Fe", "2a", 0, 0, 0], ["Fe", "4i", 0.1991, 0, 0.3002], ["Fe", "4i", 0.2025, 0, 0.8045], ["Fe", "4i", 0.3975, 0, 0.6063], ["Fe", "4i", 0.4013, 0, 0.1068], ["Ge", "2c", 0, 0, 0.5]], "relaxed_in": "r²SCAN", "starting_structure": "a guess, made by putting other elements into another crystal's structure, and relaxing or resizing it with learned potentials"}, "values": {"plasma_frequency_eV": 4.44, "rms_fermi_velocity_1e5_m_per_s": 4.61, "resistivity_times_mean_free_path_1e-16_ohm_m2": 13.6, "lowest_plasma_frequency_eV": 4.3, "highest_plasma_frequency_eV": 4.55, "resistivity_times_mean_free_path_along_best_axis_1e-16_ohm_m2": 13.0, "resistivity_times_mean_free_path_along_worst_axis_1e-16_ohm_m2": 14.3, "spin_polarisation_of_current_percent": 69}, "ground_state": {"method": "r²SCAN", "program": "dft", "energy_above_hull_meV_per_atom": 0, "magnetic_order": "ferromagnetic"}, "notes_on_the_results": {"notes": ["The plasma frequency is 4.55 eV at 4° from the normal to the bc plane, 4.48 along b and 4.30 at 4° from c, with a root mean square of 4.44.", "The resistivity times λ is 13.0 × 10⁻¹⁶ Ω m² at 13° from [101], 13.7 along b and 14.3 at 21° from c, with a harmonic mean of 13.6.", "The mean plasma frequency is 4.08 eV for the majority spin and 1.76 eV for the minority spin, which add in squares. In these sums the two spins have 0.17 and 0.25 states per eV and atom, with root-mean-square velocities of 6.60 and 2.38 × 10⁵ m/s. With one relaxation time, the current's spin polarisation is 69%, in favour of the majority spin."]}, "run_times": {"this_property": ["r²SCAN single point with band energies, 21 runs (10 atoms, 800 k-points, spin-polarised): from 26 s (bands at 351 k-points) to 67 s (bands at 320 k-points) on 16 vCPUs (AMD EPYC), summing to 13 min.", "BoltzTraP2, band interpolation and Boltzmann transport, 3 runs (10 atoms, 14 bands): from 14 s (208 irreducible k-points) to 24 s (1,403 irreducible k-points) on 4 vCPUs (AMD EPYC), summing to 56 s.", "BoltzTraP2, band interpolation and Boltzmann transport (10 atoms, 14 bands, 4,172 irreducible k-points): 53 s on 32 vCPUs (Intel Xeon).", "Together these used 3.9 vCPU-hours."]}}